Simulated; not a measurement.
{"formula": "Y3Ni5Si", "space_group": "Imma", "property": "orbital make-up of the electronic states", "method": {"name": "r²SCAN, with Löwdin's projections of the states", "program": "our DFT code", "known_error": "In our tests on 61 crystals, our DFT code and VASP agreed within 0.05 eV on a centre and 1 point on a share nine times in ten, but another choice of orbitals often changes a share by 10 to 60% of itself, and typically moves a centre by 0.1 eV, or by 0.3 for an early metal's d and 0.7 for a metal's p."}, "notes": ["Our DFT code projects the states on free atoms' orbitals, made orthogonal by Löwdin's method, and our own script averages over energy, so counts and shares are approximate.", "A shell's centre is the mean energy of the middle 80% of its filled states, over all its element's atoms, and its marks are the means around their 10% and 90% points. Its count includes its share of the bonds, so a formally empty shell has one too.", "Energies are from the Fermi level, and states are counted down to −12 eV, or −17 for Y 4d and Si 3p. A shell may have gaps between its marks, so its centre is a mean and needn't be a level. Weight in a distant band can pull a mark far out, and the centre too.", "Densities of states are of both spins, and are converged to about 5%, except beside narrow peaks and in dips. Those at the Fermi level are averaged over about 0.1 eV, so beside a steep edge they take in its tail.", "The rest of the states lies in shells that aren't named, such as most elements' outer s, or in no orbital, as between the atoms. Most metals' empty p shells aren't projected on, so their neighbours' counts and shares take in part of that weight.", "The d shell of Y is wide enough to take in part of the neighbours' states, so its weight in the filled states and at the Fermi level can be too high."], "structure": {"cell": {"a": 6.958, "b": 11.969, "c": 7.036}, "sites": [["Y", "4e", 0, 0.25, 0.6293], ["Y", "8h", 0, 0.0469, 0.2729], ["Ni", "4c", 0.25, 0.25, 0.25], ["Ni", "16j", 0.1987, 0.1082, 0.9363], ["Si", "4e", 0, 0.25, 0.0379]], "relaxed_in": "r²SCAN", "starting_structure": "a guess, made by putting other elements into a known structure and scaling its cell"}, "values": {"filled_shells": {"Y 4d": {"electrons_per_atom": 2.2, "centre_eV": -2.16, "lower_mark_eV": -4.5, "upper_mark_eV": -0.4}, "Ni 3d": {"electrons_per_atom": 8.9, "centre_eV": -1.76, "lower_mark_eV": -2.8, "upper_mark_eV": -0.8}, "Si 3p": {"electrons_per_atom": 3.2, "centre_eV": -3.86, "lower_mark_eV": -5.4, "upper_mark_eV": -0.8}}, "states_at_the_fermi_level_per_eV_per_atom": 0.58, "mean_states_per_eV_per_atom_in_ranges_from_the_fermi_level": {"−1.5 to 0 eV": 1.57, "−0.3 to 0 eV": 0.71, "0 to 0.3 eV": 0.53, "0 to 1.5 eV": 0.56}, "shares_at_the_fermi_level_percent": {"Ni 3d": 41, "Y 4d": 32, "Si 3p": 8, "the rest": 19}, "states_at_the_fermi_level_per_eV_per_atom_of_its_element": {"Y 4d": 0.56, "Ni 3d": 0.43, "Si 3p": 0.41}}, "ground_state": {"method": "r²SCAN", "program": "our DFT code", "energy_above_hull_meV_per_atom": 49, "magnetic_order": "none"}, "notes_on_the_results": {"notes": ["Within 1.5 eV of the Fermi level the density of states, per eV and atom and averaged over about 0.1 eV, is highest (3.17) at −1.25 eV. It stays above half of that from −2.73 to −0.88 eV, which reaches beyond those 1.5 eV. Within 1.5 eV of the Fermi level it is lowest (0.43) at +0.85 eV."]}, "run_times": {"this_property": ["Our DFT code, r²SCAN single point with density of states (18 atoms, 6×6×6 k-mesh, 11×11×11 k-mesh for the density of states): 43 s on 16 vCPUs (AMD EPYC)."]}}